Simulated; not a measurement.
{"property": "core-level binding energies and their shifts (XPS)", "surface": "bare Cu₂O(111)", "species": "HfI4 (hafnium tetraiodide), after a reaction on the surface. It has become CuHfI4 (with Cu from the slab, bonded to the surface's Cu and O). Within the slab 4 Cu–O bonds opened and 1 Cu–O bond formed.", "structure_from": "r²SCAN+rVV10 in our DFT code relaxed it, after a search with a learned potential. That search was for the whole adsorbate and met this product on the way, so other products may lie lower, and the barrier to it wasn't calculated. In that functional it lies at -5.32 eV from the clean slab and the free adsorbate.", "series": ["Core levels of the products of the adsorption of compounds of Hf on bare Cu₂O(111), changing the ligands", "Core levels of the products of the adsorption of HfI4 on bare oxides, changing the oxide"], "method": "r²SCAN in VASP 6.6.1, with plane waves and PAW, as differences of total energies with and without a core hole.", "binding_energy_eV": null, "no_result": "The ground state gave no result. Without a hole it has no gap, and so isn't the insulator that the correction for the hole's images needs.", "run_times": ["the ground state of a slab in VASP, in PBEsol and then r²SCAN and then HSE06, with its answer to a field (101 atoms): 6,019 s on 16 vCPUs (AMD EPYC)."]}